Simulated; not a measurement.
{"series": "Adsorption of ammonia and the primary amines, RNH2, on hydroxylated anatase TiO₂(001), with 4.7 terminal OH per nm²", "what_changes": "the group R", "about": "These values are gathered from the members' own records, and the series may have further members that aren't given here. A pair of members is compared in the methods that have both. The methods disagree on it if two put it in opposite orders, each by more than any stated margin, and it's otherwise too close to tell if one is within that margin. Signs are counted likewise. A percentage is null where the mean size is within the margin. Agreement between methods doesn't show that they're right.", "quantities": [{"quantity": "adsorption energy, in eV", "methods_and_checks": ["Plane-wave PAW DFT, with one adsorbate in a periodic slab's cell. A learned potential proposed the poses, r²SCAN+rVV10 relaxed the best, and the other functionals took its lowest structure, which they relaxed again on metals and left as it was elsewhere, so another form may be lower in them. Each value is for the lowest structure found in which the adsorbate stays whole, counted from the clean slab and the free adsorbate, and is negative for binding. A member that reacted in every start, or in effect in its lowest structure, is missing. Reactions weren't searched for and no barrier was calculated, so a member with no remark on a lower product may be only metastable too. Members can also differ in their cell, as each one's coverage shows, and unlike surfaces in their slab's thickness and in how fully they're ended."], "members": [{"member": "NH3", "note": "0.8 per nm²; N bonded to the surface's Ti at 2.27 Å; the search also met a lower product of a reaction, at -0.97 eV in r²SCAN+rVV10; its class is unchecked against measurements", "r²SCAN+rVV10": -0.87, "rev-vdW-DF2": -0.74, "RPBE-D3": -0.72, "HSE06-D3": -0.84, "ωB97M-V": -0.84}, {"member": "MeNH2", "note": "0.8 per nm²; N bonded to the surface's Ti at 2.24 Å; the search also met a lower product of a reaction, at -1.20 eV in r²SCAN+rVV10; its class is unchecked against measurements", "r²SCAN+rVV10": -1.09, "rev-vdW-DF2": -0.95, "RPBE-D3": -0.94, "HSE06-D3": -1.07, "ωB97M-V": -1.06}, {"member": "EtNH2", "note": "0.8 per nm²; N bonded to the surface's Ti at 2.25 Å; the search also met a lower product of a reaction, at -1.29 eV in r²SCAN+rVV10; its class is unchecked against measurements", "r²SCAN+rVV10": -1.13, "rev-vdW-DF2": -0.98, "RPBE-D3": -1.02, "HSE06-D3": -1.14, "ωB97M-V": -1.13}, {"member": "BuNH2", "note": "0.8 per nm²; N bonded to the surface's Ti at 2.25 Å; the search also met a lower product of a reaction, at -1.42 eV in r²SCAN+rVV10; its class is unchecked against measurements", "r²SCAN+rVV10": -1.24, "rev-vdW-DF2": -1.07, "RPBE-D3": -1.14, "HSE06-D3": -1.29, "ωB97M-V": -1.26}, {"member": "tBuNH2", "note": "0.8 per nm²; N bonded to the surface's Ti at 2.25 Å; the search also met a lower product of a reaction, at -1.41 eV in r²SCAN+rVV10; its class is unchecked against measurements", "r²SCAN+rVV10": -1.18, "rev-vdW-DF2": -1.01, "RPBE-D3": -1.09, "HSE06-D3": -1.24, "ωB97M-V": -1.21}, {"member": "aniline", "note": "0.8 per nm²; N bonded to the surface's Ti at 2.30 Å; its class is unchecked against measurements", "r²SCAN+rVV10": -1.07, "rev-vdW-DF2": -0.88, "RPBE-D3": -0.96, "HSE06-D3": -1.19, "ωB97M-V": -1.14}], "agreement": {"margin": 0.05, "all methods": {"on_each_member's_sign": {"agree": 6, "disagree": 0}, "on_each_pair's_order": {"agree": 9, "disagree": 1, "too_close_to_tell": 5}}, "rev-vdW-DF2 against r²SCAN+rVV10": {"on_each_member's_sign": {"agree": 6, "disagree": 0}, "on_each_pair's_order": {"agree": 12, "disagree": 0, "too_close_to_tell": 3}, "mean_difference": 0.158, "mean_absolute_difference_as_percent_of_the_mean_size": 14.4, "mean_absolute_difference_in_changes_between_members_as_percent_of_their_mean_size": 18.5}, "RPBE-D3 against r²SCAN+rVV10": {"on_each_member's_sign": {"agree": 6, "disagree": 0}, "on_each_pair's_order": {"agree": 11, "disagree": 0, "too_close_to_tell": 4}, "mean_difference": 0.118, "mean_absolute_difference_as_percent_of_the_mean_size": 10.8, "mean_absolute_difference_in_changes_between_members_as_percent_of_their_mean_size": 20.3}, "HSE06-D3 against r²SCAN+rVV10": {"on_each_member's_sign": {"agree": 6, "disagree": 0}, "on_each_pair's_order": {"agree": 9, "disagree": 0, "too_close_to_tell": 6}, "mean_difference": -0.0317, "mean_absolute_difference_as_percent_of_the_mean_size": 4.4, "mean_absolute_difference_in_changes_between_members_as_percent_of_their_mean_size": 46.4}, "ωB97M-V against r²SCAN+rVV10": {"on_each_member's_sign": {"agree": 6, "disagree": 0}, "on_each_pair's_order": {"agree": 10, "disagree": 0, "too_close_to_tell": 5}, "mean_difference": -0.01, "mean_absolute_difference_as_percent_of_the_mean_size": 2.7, "mean_absolute_difference_in_changes_between_members_as_percent_of_their_mean_size": 31.5}}}]}